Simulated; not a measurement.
{"series": "Wet etching by F⁻, with 3 further water molecules: Si(GeH₃)–H, with H or OH on the centre", "what_changes": "the number of OH groups on the centre", "about": "These values are gathered from the members' own records, and the series may have further members that aren't given here. A pair of members is compared in the methods that have both. The methods disagree on it if two put it in opposite orders, each by more than any stated margin, and it's otherwise too close to tell if one is within that margin. Signs are counted likewise. A percentage is null where the mean size is within the margin. Agreement between methods doesn't show that they're right.", "quantities": [{"quantity": "the free-energy barrier at 25 °C, in kJ/mol, as the largest rise from the separate reactants, their complex or an intermediate", "methods_and_checks": ["Each cluster is a free molecule, whose name gives the bond that breaks after a dash, or as atoms 1 and 2 of its SMILES, and one step's rate isn't a film's etch rate. The functionals' values are def2-TZVPD single points by PySCF 2.15.1, in SMD water unless another continuum is named, on B3LYP-D4's structures, which a learned potential proposed, and with B3LYP-D4's vibrations. Any CCSD(T) is Psi4 1.11's DLPNO, with MP2's correction to the basis limit and ωB97M-V's solvation. The separate reactants are the cluster alone, and the etchant with its waters, each at 1 mol/L but for water, which is pure. Every method's barrier is along the path whose top is the lowest found by ωB97M-V, though it may start from a minimum beside that path, and every method's highest free energy is on that same path, which needn't be the lowest by the other methods. These calculations missed their check against measurements. ωB97M-V's barriers are 13 kJ/mol (17%) off on average for molecules in water, and order 49 of 53 clearly different pairs rightly, but its differences are about as far off as the measured ones are large. Against films' etch rates it's 27 kJ/mol (30%) off for Si, Ge and their compounds, and 44 (54%) too low for metals' oxides. It orders only 24 of 35 clear pairs of films rightly, and wrongly makes nitride faster than silica in dilute HF, and Ge slower than Si in H₂O₂."], "members": [{"member": "SiH₂(GeH₃)–H", "note": "Associative.", "ωB97M-V": 115.9, "PBE0-D3(BJ)": 108.7, "r²SCAN-D4": 98.6, "LC-ωPBE-D3(BJ)": 120.2, "CCSD(T)": 124.5, "ωB97M-V in C-PCM": 112.5}, {"member": "SiH(GeH₃)(OH)–H", "note": "Associative. Its record lists a doubt.", "ωB97M-V": 82.1, "PBE0-D3(BJ)": 80.5, "r²SCAN-D4": 70.1, "LC-ωPBE-D3(BJ)": 93.3, "CCSD(T)": 93.4, "ωB97M-V in C-PCM": 75.0}, {"member": "Si(GeH₃)(OH)₂–H", "note": "Associative.", "ωB97M-V": 69.1, "PBE0-D3(BJ)": 66.9, "r²SCAN-D4": 54.6, "LC-ωPBE-D3(BJ)": 80.5, "CCSD(T)": 80.1, "ωB97M-V in C-PCM": 58.5}], "agreement": {"margin": 4.0, "all methods": {"on_each_member's_sign": {"agree": 3, "disagree": 0}, "on_each_pair's_order": {"agree": 3, "disagree": 0}}, "PBE0-D3(BJ) against ωB97M-V": {"on_each_member's_sign": {"agree": 3, "disagree": 0}, "on_each_pair's_order": {"agree": 3, "disagree": 0}, "mean_difference": -3.67, "mean_absolute_difference_as_percent_of_the_mean_size": 4.1, "mean_absolute_difference_in_changes_between_members_as_percent_of_their_mean_size": 12.0}, "r²SCAN-D4 against ωB97M-V": {"on_each_member's_sign": {"agree": 3, "disagree": 0}, "on_each_pair's_order": {"agree": 3, "disagree": 0}, "mean_difference": -14.6, "mean_absolute_difference_as_percent_of_the_mean_size": 16.4, "mean_absolute_difference_in_changes_between_members_as_percent_of_their_mean_size": 11.3}, "LC-ωPBE-D3(BJ) against ωB97M-V": {"on_each_member's_sign": {"agree": 3, "disagree": 0}, "on_each_pair's_order": {"agree": 3, "disagree": 0}, "mean_difference": 8.97, "mean_absolute_difference_as_percent_of_the_mean_size": 10.1, "mean_absolute_difference_in_changes_between_members_as_percent_of_their_mean_size": 15.2}, "CCSD(T) against ωB97M-V": {"on_each_member's_sign": {"agree": 3, "disagree": 0}, "on_each_pair's_order": {"agree": 3, "disagree": 0}, "mean_difference": 10.3, "mean_absolute_difference_as_percent_of_the_mean_size": 11.6, "mean_absolute_difference_in_changes_between_members_as_percent_of_their_mean_size": 5.8}, "ωB97M-V in C-PCM against ωB97M-V": {"on_each_member's_sign": {"agree": 3, "disagree": 0}, "on_each_pair's_order": {"agree": 3, "disagree": 0}, "mean_difference": -7.03, "mean_absolute_difference_as_percent_of_the_mean_size": 7.9, "mean_absolute_difference_in_changes_between_members_as_percent_of_their_mean_size": 15.4}}}, {"quantity": "the path's highest free energy above the separate reactants at 25 °C, in kJ/mol", "methods_and_checks": ["Each cluster is a free molecule, whose name gives the bond that breaks after a dash, or as atoms 1 and 2 of its SMILES, and one step's rate isn't a film's etch rate. The functionals' values are def2-TZVPD single points by PySCF 2.15.1, in SMD water unless another continuum is named, on B3LYP-D4's structures, which a learned potential proposed, and with B3LYP-D4's vibrations. Any CCSD(T) is Psi4 1.11's DLPNO, with MP2's correction to the basis limit and ωB97M-V's solvation. The separate reactants are the cluster alone, and the etchant with its waters, each at 1 mol/L but for water, which is pure. Every method's barrier is along the path whose top is the lowest found by ωB97M-V, though it may start from a minimum beside that path, and every method's highest free energy is on that same path, which needn't be the lowest by the other methods. These calculations missed their check against measurements. ωB97M-V's barriers are 13 kJ/mol (17%) off on average for molecules in water, and order 49 of 53 clearly different pairs rightly, but its differences are about as far off as the measured ones are large. Against films' etch rates it's 27 kJ/mol (30%) off for Si, Ge and their compounds, and 44 (54%) too low for metals' oxides. It orders only 24 of 35 clear pairs of films rightly, and wrongly makes nitride faster than silica in dilute HF, and Ge slower than Si in H₂O₂."], "members": [{"member": "SiH₂(GeH₃)–H", "ωB97M-V": 115.9, "PBE0-D3(BJ)": 108.7, "r²SCAN-D4": 98.6, "LC-ωPBE-D3(BJ)": 120.2, "CCSD(T)": 124.5, "ωB97M-V in C-PCM": 112.5}, {"member": "SiH(GeH₃)(OH)–H", "ωB97M-V": 82.1, "PBE0-D3(BJ)": 80.5, "r²SCAN-D4": 70.1, "LC-ωPBE-D3(BJ)": 93.3, "CCSD(T)": 93.4, "ωB97M-V in C-PCM": 75.0}, {"member": "Si(GeH₃)(OH)₂–H", "ωB97M-V": 69.1, "PBE0-D3(BJ)": 66.9, "r²SCAN-D4": 54.6, "LC-ωPBE-D3(BJ)": 80.5, "CCSD(T)": 80.1, "ωB97M-V in C-PCM": 58.5}], "agreement": {"margin": 4.0, "all methods": {"on_each_member's_sign": {"agree": 3, "disagree": 0}, "on_each_pair's_order": {"agree": 3, "disagree": 0}}, "PBE0-D3(BJ) against ωB97M-V": {"on_each_member's_sign": {"agree": 3, "disagree": 0}, "on_each_pair's_order": {"agree": 3, "disagree": 0}, "mean_difference": -3.67, "mean_absolute_difference_as_percent_of_the_mean_size": 4.1, "mean_absolute_difference_in_changes_between_members_as_percent_of_their_mean_size": 12.0}, "r²SCAN-D4 against ωB97M-V": {"on_each_member's_sign": {"agree": 3, "disagree": 0}, "on_each_pair's_order": {"agree": 3, "disagree": 0}, "mean_difference": -14.6, "mean_absolute_difference_as_percent_of_the_mean_size": 16.4, "mean_absolute_difference_in_changes_between_members_as_percent_of_their_mean_size": 11.3}, "LC-ωPBE-D3(BJ) against ωB97M-V": {"on_each_member's_sign": {"agree": 3, "disagree": 0}, "on_each_pair's_order": {"agree": 3, "disagree": 0}, "mean_difference": 8.97, "mean_absolute_difference_as_percent_of_the_mean_size": 10.1, "mean_absolute_difference_in_changes_between_members_as_percent_of_their_mean_size": 15.2}, "CCSD(T) against ωB97M-V": {"on_each_member's_sign": {"agree": 3, "disagree": 0}, "on_each_pair's_order": {"agree": 3, "disagree": 0}, "mean_difference": 10.3, "mean_absolute_difference_as_percent_of_the_mean_size": 11.6, "mean_absolute_difference_in_changes_between_members_as_percent_of_their_mean_size": 5.8}, "ωB97M-V in C-PCM against ωB97M-V": {"on_each_member's_sign": {"agree": 3, "disagree": 0}, "on_each_pair's_order": {"agree": 3, "disagree": 0}, "mean_difference": -7.03, "mean_absolute_difference_as_percent_of_the_mean_size": 7.9, "mean_absolute_difference_in_changes_between_members_as_percent_of_their_mean_size": 15.4}}}]}